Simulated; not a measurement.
{"formula": "BaSrSn4", "space_group": "P2/m", "property": "Bader charges", "method": {"name": "r²SCAN, with Bader's analysis of the density", "program": "our DFT code", "known_error": "In our tests on over 100 crystals, our DFT code's and VASP's mean charges of an element differed by 0.01 e in the median, and by about 0.3 e at most, in perchlorates, where our DFT code's match a calculation with all the electrons."}, "notes": ["A Bader charge is not an oxidation state: in a salt it's usually smaller, and in an alloy it also counts how the atoms share the space.", "Our own script averages the atoms' charges, and gives any maximum of the density on a bond between two like atoms of a non-metal or metalloid to those atoms.", "Electrons between the atoms, as in an electride, count as an atom's unless the density has a maximum there.", "The values leave out spin–orbit coupling."], "values": {"mean_charges_e": {"Ba": 1.24, "Sr": 1.38, "Sn": -0.66}, "mean_basin_volumes_Å3": {"Ba": 30.0, "Sr": 22.3, "Sn": 38.7}}, "structure": {"cell": {"a": 5.547, "b": 4.646, "c": 8.037, "beta": 90.16}, "sites": [["Ba", "1a", 0, 0, 0], ["Sr", "1f", 0, 0.5, 0.5], ["Sn", "2m", 0.3804, 0, 0.6608], ["Sn", "2n", 0.4039, 0.5, 0.172]], "relaxed_in": "r²SCAN", "starting_structure": "a guess, made by putting other elements into another crystal's structure, and relaxing or resizing it with learned potentials"}, "ground_state": {"method": "r²SCAN", "program": "our DFT code", "energy_above_hull_meV_per_atom": 6, "magnetic_order": "none"}, "run_times": {"this_property": ["Our DFT code, r²SCAN single point with Bader charges (6 atoms, 180 k-points): 21 s on 4 vCPUs (AMD EPYC)."]}}